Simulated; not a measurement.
{"series": "Guests on sites of P at the antiphase boundary on (1 1 0) in zinc-blende InP", "what_changes": "the guest", "about": "These values are gathered from the members' own records, and the series may have further members that aren't given here. A pair of members is compared in the methods that have both. The methods disagree on it if two put it in opposite orders, each by more than any stated margin, and it's otherwise too close to tell if one is within that margin. Signs are counted likewise. A percentage is null where the mean size is within the margin. Agreement between methods doesn't show that they're right.", "quantities": [{"quantity": "the segregation energy on the site nearest the fault's middle, in eV", "methods_and_checks": ["Each energy is against a site far from the fault, and is negative where the fault binds the guest. r²SCAN relaxed a member in our DFT code, with plane waves and PAW, and any other functional is a single point on that structure, scaled to its own volume but for HSE06 and TASK. No segregation energy has been checked against a measurement."], "members": [{"member": "a vacancy of P, at a charge of +1", "r2SCAN": -0.613, "HSE06": -0.607, "PBEsol": -0.489}, {"member": "C on a site of P, at a charge of −1", "note": "The two farthest sites differ by 0.034 eV, or 19% of the largest energy near the fault, so the reference is that uncertain.", "r2SCAN": -0.183, "HSE06": -0.199, "PBEsol": -0.232}, {"member": "N on a site of P, neutral", "note": "The two farthest sites differ by 0.064 eV, or 37% of the largest energy near the fault, so the reference is that uncertain.", "r2SCAN": 0.133, "HSE06": 0.084, "PBEsol": 0.068}, {"member": "O on a site of P, at a charge of +1", "note": "The two farthest sites differ by 0.067 eV, or 24% of the largest energy near the fault, so the reference is that uncertain.", "r2SCAN": 0.283, "HSE06": 0.059, "PBEsol": 0.276}, {"member": "Si on a site of P, at a charge of −1", "note": "The two farthest sites differ by 0.047 eV, or 9% of the largest energy near the fault, so the reference is that uncertain.", "r2SCAN": -0.54, "HSE06": -0.533, "PBEsol": -0.483}, {"member": "S on a site of P, at a charge of +1", "r2SCAN": 0.614, "HSE06": 0.591, "PBEsol": 0.561}, {"member": "Ge on a site of P, at a charge of −1", "note": "The two farthest sites differ by 0.056 eV, or 13% of the largest energy near the fault, so the reference is that uncertain.", "r2SCAN": -0.419, "HSE06": -0.422, "PBEsol": -0.367}, {"member": "As on a site of P, neutral", "note": "The two farthest sites differ by 0.018 eV, or 64% of the largest energy near the fault, so the reference is that uncertain.", "r2SCAN": 0.028, "HSE06": 0.023, "PBEsol": 0.033, "r2SCAN in VASP": 0.035}, {"member": "Se on a site of P, at a charge of +1", "r2SCAN": 0.582, "HSE06": 0.566, "PBEsol": 0.54}, {"member": "Sn on a site of P, at a charge of −1", "note": "The two farthest sites differ by 0.101 eV, or 17% of the largest energy near the fault, so the reference is that uncertain.", "r2SCAN": -0.607, "HSE06": -0.596, "PBEsol": -0.509}, {"member": "Sb on a site of P, neutral", "note": "The two farthest sites differ by 0.060 eV, or 32% of the largest energy near the fault, so the reference is that uncertain.", "r2SCAN": -0.186, "HSE06": -0.176, "PBEsol": -0.138}, {"member": "Te on a site of P, at a charge of +1", "note": "The two farthest sites differ by 0.037 eV, or 11% of the largest energy near the fault, so the reference is that uncertain.", "r2SCAN": 0.342, "HSE06": 0.345, "PBEsol": 0.339}, {"member": "Bi on a site of P, neutral", "note": "The two farthest sites differ by 0.079 eV, or 32% of the largest energy near the fault, so the reference is that uncertain.", "r2SCAN": -0.248, "HSE06": -0.222, "PBEsol": -0.186}], "agreement": {"margin": 0.01, "all methods": {"on_each_member's_sign": {"agree": 13, "disagree": 0}, "on_each_pair's_order": {"agree": 73, "disagree": 3, "too_close_to_tell": 2}}, "HSE06 against r2SCAN": {"on_each_member's_sign": {"agree": 13, "disagree": 0}, "on_each_pair's_order": {"agree": 75, "disagree": 1, "too_close_to_tell": 2}, "mean_difference": -0.021, "mean_absolute_difference_as_percent_of_the_mean_size": 8.4, "mean_absolute_difference_in_changes_between_members_as_percent_of_their_mean_size": 10.3}, "PBEsol against r2SCAN": {"on_each_member's_sign": {"agree": 13, "disagree": 0}, "on_each_pair's_order": {"agree": 74, "disagree": 1, "too_close_to_tell": 3}, "mean_difference": 0.0175, "mean_absolute_difference_as_percent_of_the_mean_size": 13.9, "mean_absolute_difference_in_changes_between_members_as_percent_of_their_mean_size": 14.1}}}, {"quantity": "the segregation energy on the next site, 3.2 Å from the fault's middle, in eV", "methods_and_checks": ["Each energy is against a site far from the fault, and is negative where the fault binds the guest. r²SCAN relaxed a member in our DFT code, with plane waves and PAW, and any other functional is a single point on that structure, scaled to its own volume but for HSE06 and TASK. No segregation energy has been checked against a measurement."], "members": [{"member": "a vacancy of P, at a charge of +1", "r2SCAN": -0.365, "HSE06": -0.33, "PBEsol": -0.368}, {"member": "C on a site of P, at a charge of −1", "note": "The two farthest sites differ by 0.034 eV, or 19% of the largest energy near the fault, so the reference is that uncertain.", "r2SCAN": -0.051, "HSE06": -0.056, "PBEsol": -0.047}, {"member": "N on a site of P, neutral", "note": "The two farthest sites differ by 0.064 eV, or 37% of the largest energy near the fault, so the reference is that uncertain.", "r2SCAN": -0.173, "HSE06": -0.18, "PBEsol": -0.159}, {"member": "O on a site of P, at a charge of +1", "note": "The two farthest sites differ by 0.067 eV, or 24% of the largest energy near the fault, so the reference is that uncertain.", "r2SCAN": -0.284, "HSE06": -0.29, "PBEsol": -0.262}, {"member": "Si on a site of P, at a charge of −1", "note": "The two farthest sites differ by 0.047 eV, or 9% of the largest energy near the fault, so the reference is that uncertain.", "r2SCAN": 0.051, "HSE06": 0.053, "PBEsol": 0.043}, {"member": "S on a site of P, at a charge of +1", "r2SCAN": -0.06, "HSE06": -0.06, "PBEsol": -0.056}, {"member": "Ge on a site of P, at a charge of −1", "note": "The two farthest sites differ by 0.056 eV, or 13% of the largest energy near the fault, so the reference is that uncertain.", "r2SCAN": 0.053, "HSE06": 0.057, "PBEsol": 0.045}, {"member": "As on a site of P, neutral", "note": "The two farthest sites differ by 0.018 eV, or 64% of the largest energy near the fault, so the reference is that uncertain.", "r2SCAN": 0.017, "HSE06": 0.019, "PBEsol": 0.016, "r2SCAN in VASP": 0.017}, {"member": "Se on a site of P, at a charge of +1", "r2SCAN": -0.026, "HSE06": -0.024, "PBEsol": -0.024}, {"member": "Sn on a site of P, at a charge of −1", "note": "The two farthest sites differ by 0.101 eV, or 17% of the largest energy near the fault, so the reference is that uncertain.", "r2SCAN": 0.077, "HSE06": 0.084, "PBEsol": 0.064}, {"member": "Sb on a site of P, neutral", "note": "The two farthest sites differ by 0.060 eV, or 32% of the largest energy near the fault, so the reference is that uncertain.", "r2SCAN": 0.057, "HSE06": 0.061, "PBEsol": 0.05}, {"member": "Te on a site of P, at a charge of +1", "note": "The two farthest sites differ by 0.037 eV, or 11% of the largest energy near the fault, so the reference is that uncertain.", "r2SCAN": 0.026, "HSE06": 0.028, "PBEsol": 0.022}, {"member": "Bi on a site of P, neutral", "note": "The two farthest sites differ by 0.079 eV, or 32% of the largest energy near the fault, so the reference is that uncertain.", "r2SCAN": 0.058, "HSE06": 0.062, "PBEsol": 0.05}], "agreement": {"margin": 0.01, "all methods": {"on_each_member's_sign": {"agree": 13, "disagree": 0}, "on_each_pair's_order": {"agree": 70, "disagree": 0, "too_close_to_tell": 8}}, "HSE06 against r2SCAN": {"on_each_member's_sign": {"agree": 13, "disagree": 0}, "on_each_pair's_order": {"agree": 70, "disagree": 0, "too_close_to_tell": 8}, "mean_difference": 0.00338, "mean_absolute_difference_as_percent_of_the_mean_size": 6.2, "mean_absolute_difference_in_changes_between_members_as_percent_of_their_mean_size": 6.3}, "PBEsol against r2SCAN": {"on_each_member's_sign": {"agree": 13, "disagree": 0}, "on_each_pair's_order": {"agree": 70, "disagree": 0, "too_close_to_tell": 8}, "mean_difference": -0.000462, "mean_absolute_difference_as_percent_of_the_mean_size": 7.6, "mean_absolute_difference_in_changes_between_members_as_percent_of_their_mean_size": 7.2}}}]}